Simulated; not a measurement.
{"material": "Pnma NiGe(011) on I4/mmm Li₂CN₂(101)", "family": "metals on semiconductors and insulators", "design": {"substrate": "Li2CN2", "film": "NiGe", "fit": 1}, "method": "One abrupt interface between two stoichiometric slabs in vacuum, at 0 K, with the film strained to the substrate. Indices are on the axes of each space group's standard setting. Each crystal was relaxed beforehand in r²SCAN+rVV10 in VASP. The learned potential PET-MAD ranked its faces and endings, and with D3 chose the arrangement, and but for magnetic metals and some other magnets set the film's thinning and inner displacements and each slab's far face, which DFT holds as they are. r²SCAN+rVV10 in our DFT code (PAW, 480 eV, dipole correction) relaxed up to 6 Å on each side of the interface, and the same atoms of each slab alone, for up to three pairs of endings. The values are those of the pair with the highest work of separation less the cost of its two cuts, which is the potential's less what the bare slabs gain in DFT. Band edges are those of the unstrained bulk crystals in HSE06, plus any spin–orbit shift from r²SCAN in VASP, lined up by the atoms' potentials in each slab's middle, and followed to the interface along any field there.", "check_against_measurements": {"summary": "The barriers were compared with published measurements on 249 pairs, whatever face was measured and with a pair's two barriers related by its measured gap, and were 0.45 eV off for electrons and 0.53 for holes (root mean square), with the largest misses on wide gaps. Their differences between two substrates under one metal beat predicting none, though for electrons only narrowly without the gaps of over 5 eV, but those between two metals on one substrate didn't: they were 0.44 eV off against 0.38, though 70% of those measured at 0.2 eV or more had the right sign. The works were compared with those of 62 pairs, mostly from liquid drops on ceramics or glass and then raised by 28% (the median by which the solid metals' calculated surface energies exceed their liquids' measured surface tensions), and were 0.76 J/m² too high on average, most of all on nitrides, SiC and diamond, and their differences were worse than predicting none (1.04 against 0.54 J/m²). The dipole is unchecked. Where two metals' barriers were calculated to differ by 0.65 eV or more, the measured difference was typically a third of that, so a ranking of metals is the calculation's, and may not hold in real contacts. The 25 electron barriers that were calculated at 0.6 eV or less, with 1.5 eV or more for holes, were 0.5 eV too low on average. About a fifth of the library was added after this comparison: most of its magnets, ordered alloys and semimetals, every crystal of over 24 atoms, and those with Pr, Nd or a noble gas. Eleven electron barriers with those metals, seven of them Cr's, were then 0.77 eV off, or 0.43 without Cr on BN, which was 2.2 eV too low. Three more were stopped unfinished.", "properties": {"electron barrier": {"bar": "missed, with an error in a change of substrate of 0.63 eV, against a bar of 0.40 and 1.31 for predicting no change", "least_change_taken_as_resolved": "0.65 eV"}, "hole barrier": {"bar": "missed, with an error in a change of substrate of 0.80 eV, against a bar of 0.40 and 1.71 for predicting no change", "least_change_taken_as_resolved": "0.8 eV"}}, "failed": {"a barrier's change between two metals on one substrate": "an error of 0.44 eV, against a bar of 0.40 and 0.38 for predicting no change", "work of separation": "an error in a change of 1.04 J/m², against a bar of 0.45 and 0.54 for predicting no change"}}, "known_limit": "Against measurements of liquid metals on crystals with a gap, this method's works of separation did worse than predicting no change. They are those of ideal, clean faces, and can be many times the measured ones, above all on diamond, SiC and nitrides. Our DFT code often warns that a k-mesh, which is shifted off Γ, lacks the crystal's symmetry. For 107 bulk crystals with that warning, the HSE06 gaps were within 0.1 eV of VASP's. Its effect on the slabs is untested.", "warnings": ["Nothing tests how far the two crystals would react in time, or whether this interface could be grown. Other faces, endings or oxygen contents can give very different values."], "substrate": {"formula": "Li2CN2", "space_group": "I4/mmm", "lattice_lengths_A": [3.635, 3.635, 8.727], "face": "(101)", "cells_in_the_ending": 1, "outer_planes_before_relaxing": "Li, N at 0.4 Å, C at 0.8 Å, N at 1.3 Å", "on_the_relaxed_bare_face": "each element's outermost atom lies at a depth of 0.0 Å for Li, 0.3 Å for N and 0.7 Å for C", "hse06_gap_eV": 4.92, "r2scan_rvv10_gap_without_spin_orbit_coupling_eV": 3.94, "spin_orbit_coupling_included": false, "bare_ionisation_energy_eV": 5.17, "bare_electron_affinity_eV": 0.25}, "film": {"formula": "NiGe", "space_group": "Pnma", "lattice_lengths_A": [5.315, 3.426, 5.777], "face": "(011)", "cells_in_the_ending": 1, "outer_planes_before_relaxing": "Ge₂, Ni₂ at 0.8 Å, Ni₂ at 1.2 Å, Ge₂ at 2.0 Å", "on_the_relaxed_bare_face": "each element's outermost atom lies at a depth of 0.0 Å for Ge and 0.9 Å for Ni", "note": "The lattice lengths are the unstrained crystal's, and the bare levels the strained film's.", "bare_work_function_eV": 4.84}, "fit": "2 cells of NiGe(011) on 4 of Li₂CN₂(101), with [100] along [11-1], in 68.7 Å² and 184 atoms; the film is strained by +1.1% and −4.8% in the plane and +3.1% along its normal", "values": {"electron_barrier_eV": 2.5, "hole_barrier_eV": 2.42, "work_of_separation_J_per_m2": 0.52, "shortest_distance_across_A": 2.1, "interface_dipole_eV": 2.09}, "standard_errors": {}, "definitions": {"electron_barrier_eV": "The substrate's conduction edge less the Fermi level.", "hole_barrier_eV": "The Fermi level less the substrate's valence edge.", "work_of_separation_J_per_m2": "The energy to part the interface into two relaxed slabs, with the film still strained.", "shortest_distance_across_A": "The shortest distance between an atom of the substrate and one of the film.", "interface_dipole_eV": "How far joining raises the film's levels against the substrate's, from where a common vacuum level puts them."}, "search": ["the learned potential PET-MAD, with D3's dispersion, relaxed 32 placings, and has a work of separation of 0.64 J/m² for this one", "Li₂CN₂ ends, before relaxing and in one cell of its face, in Li, N at 0.4 Å, C at 0.8 Å, N at 1.3 Å", "NiGe ends, before relaxing and in one cell of its face, in Ge₂, Ni₂ at 0.8 Å, Ni₂ at 1.2 Å, Ge₂ at 2.0 Å"], "other_endings": [], "bonding": "shortest distance across 2.10 Å (Ge–N, the film's atom first); contacts within 1.17 times their covalent radii and 0.7 Å of both atoms' shortest: Ge–N 2.9 per nm² at 2.10–2.14 Å, Ni–Li 5.8 per nm² at 2.64–2.94 Å, Ge–Li 5.8 per nm² at 2.70–2.84 Å", "structure": {"cell_A": [[-1.818, 4.727, 0.0], [-12.723, -4.727, 0.0], [0.0, 0.0, 44.8]], "symbols": "Li N C N Li Li N C N Li Li N C N Li Li N C N Li Li N C N Li Li N C N Li Li N C N Li Li N C N Li Li N C N Li Li N C N Li Li N C N Li Li N C N Li Li N C N Li Li N C N Li Li N C N Li Li N C N Li Li N C N Li Li N C N Li Li N C N Li Li N C N Li Li N C N Li Li N C N Li Li N C N Li Li N C N Li Ge Ge Ni Ni Ni Ni Ge Ge Ge Ge Ni Ni Ni Ni Ge Ge Ge Ge Ni Ni Ni Ni Ge Ge Ge Ge Ni Ni Ni Ni Ge Ge Ge Ge Ni Ni Ni Ni Ge Ge Ge Ge Ni Ni Ni Ni Ge Ge Ge Ge Ni Ni Ni Ni Ge Ge Ge Ge Ni Ni Ni Ni Ge Ge", "substrate_atoms": 120, "positions_from_the_learned_potential_A": [[-7.27, -0.45, 6.83], [-5.45, -1.2, 7.13], [-7.27, 2.38, 7.55], [-7.27, 1.23, 7.99], [-9.09, 0.4, 8.39], [-7.27, 1.14, 10.05], [-9.09, 0.27, 10.44], [-5.45, -0.86, 10.9], [-5.45, -2.0, 11.36], [-9.09, 1.85, 11.73], [-7.27, 2.55, 13.4], [-9.09, 1.67, 13.77], [-9.09, 0.53, 14.24], [-5.45, -0.6, 14.72], [-7.27, -1.48, 15.08], [-5.45, -0.78, 16.76], [-7.27, -1.66, 17.13], [-9.09, 1.93, 17.6], [-9.09, 0.8, 18.07], [-7.27, -0.08, 18.44], [-9.09, 0.62, 20.12], [-7.28, -0.29, 20.51], [-7.27, -1.41, 21.01], [-7.25, -2.52, 21.52], [-7.26, 1.31, 21.79], [-9.02, 2.03, 23.56], [-7.26, 1.06, 23.9], [-10.89, -0.03, 24.41], [-7.29, -1.14, 24.98], [-7.02, 2.78, 25.47], [-3.64, -0.45, 6.83], [-3.63, 3.52, 7.13], [-3.63, 2.38, 7.55], [-3.64, 1.23, 7.99], [-5.45, 0.4, 8.39], [-3.64, 1.14, 10.05], [-5.45, 0.27, 10.44], [-3.64, 3.86, 10.9], [-3.64, 2.73, 11.36], [-5.45, 1.85, 11.73], [-3.64, 2.55, 13.4], [-5.45, 1.67, 13.77], [-5.45, 0.53, 14.24], [-1.82, -0.6, 14.72], [-5.45, 3.25, 15.08], [-3.64, 3.94, 16.76], [-5.45, 3.07, 17.13], [-5.45, 1.93, 17.6], [-5.45, 0.8, 18.07], [-3.64, -0.08, 18.44], [-5.45, 0.62, 20.12], [-3.64, -0.27, 20.48], [-5.48, 3.32, 20.94], [-5.5, 2.18, 21.4], [-3.65, 1.35, 21.74], [-5.43, 2.05, 23.44], [-3.64, 1.21, 23.79], [-7.27, -0.02, 24.42], [-3.66, -1.1, 24.59], [-3.63, 2.89, 25.11], [-1.82, 4.28, 6.83], [-12.72, -1.2, 7.13], [-12.72, -2.35, 7.55], [-12.72, -3.5, 7.99], [-1.82, 0.4, 8.39], [-12.73, -3.59, 10.05], [-1.82, 0.27, 10.44], [-12.72, -0.86, 10.9], [-12.72, -2.0, 11.36], [-1.82, 1.85, 11.73], [-12.72, -2.18, 13.4], [-1.82, 1.67, 13.77], [-1.82, 0.53, 14.24], [-12.72, -0.6, 14.72], [-1.82, 3.25, 15.08], [-12.72, -0.78, 16.76], [-1.82, 3.07, 17.13], [-1.82, 1.93, 17.6], [-1.82, 0.8, 18.07], [-1.82, 4.64, 18.44], [-1.82, 0.62, 20.12], [-1.81, 4.51, 20.48], [-1.83, 3.36, 20.91], [-1.84, 2.21, 21.33], [-12.74, -3.34, 21.74], [-1.88, 2.08, 23.37], [-12.77, -3.43, 23.77], [-3.64, 0.05, 24.18], [-1.88, 3.69, 24.49], [-12.92, -1.88, 25.01], [-10.91, -0.45, 6.83], [-9.09, -1.2, 7.13], [-9.09, -2.35, 7.55], [-10.91, 1.23, 7.99], [-12.72, 0.4, 8.39], [-10.91, 1.14, 10.05], [-12.72, 0.27, 10.44], [-9.09, -0.86, 10.9], [-9.09, -2.0, 11.36], [-10.91, -2.88, 11.73], [-9.09, -2.18, 13.4], [-10.91, -3.06, 13.77], [-12.72, 0.53, 14.24], [-9.09, -0.6, 14.72], [-10.91, -1.48, 15.08], [-9.09, -0.78, 16.76], [-10.91, -1.66, 17.13], [-10.91, -2.8, 17.6], [-10.91, -3.93, 18.07], [-10.91, -0.08, 18.44], [-12.72, 0.62, 20.12], [-10.89, -0.25, 20.5], [-10.87, -1.38, 20.98], [-10.85, -2.51, 21.46], [-10.88, 1.32, 21.8], [-10.95, -2.73, 23.48], [-10.88, 1.08, 23.92], [-0.06, 0.12, 24.13], [-10.9, -1.18, 24.89], [-9.09, -2.12, 25.23], [-11.74, -4.32, 37.96], [-3.73, 3.23, 37.97], [-3.81, -0.44, 37.1], [-1.54, 3.1, 37.09], [-1.17, 0.48, 36.92], [-5.3, 1.77, 36.92], [-12.4, -2.59, 36.08], [-3.07, 1.51, 36.08], [-5.57, 3.21, 35.03], [-2.22, 3.96, 35.04], [-2.34, 0.17, 34.17], [-6.39, 1.24, 34.17], [-12.28, -3.62, 33.87], [-3.66, 2.36, 33.88], [-4.47, 0.38, 32.99], [-1.48, 2.06, 32.99], [-3.95, 3.85, 32.03], [-13.31, -0.2, 32.03], [-0.69, 0.76, 31.13], [-4.76, 1.88, 31.16], [-4.28, -0.67, 30.86], [-2.04, 2.98, 30.85], [-2.86, 1.01, 30.0], [-12.58, -2.11, 29.95], [-2.39, 4.44, 28.92], [-5.38, 2.71, 28.98], [-5.47, -0.99, 28.16], [-3.16, 2.43, 28.1], [-2.85, -0.09, 27.94], [-13.26, -1.26, 27.87], [-1.3, 1.41, 27.05], [-4.76, 0.98, 27.05], [-5.38, -1.95, 37.96], [-10.09, 0.86, 37.97], [-10.17, -2.8, 37.1], [-7.9, 0.74, 37.09], [-7.53, -1.88, 36.92], [-11.66, -0.59, 36.92], [-6.04, -0.23, 36.08], [-9.43, -0.86, 36.08], [-11.93, 0.85, 35.03], [-8.59, 1.59, 35.04], [-8.7, -2.19, 34.17], [-12.75, -1.12, 34.17], [-5.91, -1.25, 33.87], [-10.02, -0.01, 33.88], [-10.83, -1.98, 32.99], [-7.84, -0.3, 32.99], [-10.33, 1.48, 32.02], [-6.95, 2.17, 32.04], [-7.06, -1.61, 31.13], [-11.14, -0.49, 31.1], [-10.65, -3.03, 30.84], [-8.41, 0.61, 30.86], [-9.22, -1.35, 30.0], [-6.21, 0.3, 30.03], [-8.8, 2.08, 28.96], [-11.76, 0.37, 28.92], [-11.83, -3.37, 28.0], [-9.53, 0.09, 28.07], [-9.16, -2.42, 27.91], [-6.92, 1.14, 27.96], [-7.59, -0.86, 27.08], [-11.04, -1.38, 27.04]], "relaxed_positions_A": [[-7.27, -0.45, 6.83], [-5.45, -1.2, 7.13], [-7.27, 2.38, 7.55], [-7.27, 1.23, 7.99], [-9.09, 0.4, 8.39], [-7.27, 1.14, 10.05], [-9.09, 0.27, 10.44], [-5.45, -0.86, 10.9], [-5.45, -2.0, 11.36], [-9.09, 1.85, 11.73], [-7.27, 2.55, 13.4], [-9.09, 1.67, 13.77], [-9.09, 0.53, 14.24], [-5.45, -0.6, 14.72], [-7.27, -1.48, 15.08], [-5.45, -0.78, 16.76], [-7.27, -1.66, 17.13], [-9.09, 1.93, 17.6], [-9.09, 0.8, 18.07], [-7.27, -0.08, 18.44], [-9.09, 0.62, 20.12], [-7.29, -0.3, 20.49], [-7.27, -1.41, 21.01], [-7.25, -2.53, 21.53], [-7.27, 1.29, 21.79], [-9.01, 2.0, 23.58], [-7.25, 1.0, 23.87], [-10.92, -0.01, 24.43], [-7.28, -1.18, 25.02], [-6.97, 2.75, 25.5], [-3.64, -0.45, 6.83], [-3.63, 3.52, 7.13], [-3.63, 2.38, 7.55], [-3.64, 1.23, 7.99], [-5.45, 0.4, 8.39], [-3.64, 1.14, 10.05], [-5.45, 0.27, 10.44], [-3.64, 3.86, 10.9], [-3.64, 2.73, 11.36], [-5.45, 1.85, 11.73], [-3.64, 2.55, 13.4], [-5.45, 1.67, 13.77], [-5.45, 0.53, 14.24], [-1.82, -0.6, 14.72], [-5.45, 3.25, 15.08], [-3.64, 3.94, 16.76], [-5.45, 3.07, 17.13], [-5.45, 1.93, 17.6], [-5.45, 0.8, 18.07], [-3.64, -0.08, 18.44], [-5.45, 0.62, 20.12], [-3.64, -0.27, 20.48], [-5.49, 3.32, 20.93], [-5.51, 2.18, 21.38], [-3.65, 1.35, 21.74], [-5.44, 2.01, 23.43], [-3.64, 1.21, 23.76], [-7.26, -0.07, 24.43], [-3.69, -1.11, 24.53], [-3.66, 2.91, 25.08], [-1.82, 4.28, 6.83], [-12.72, -1.2, 7.13], [-12.72, -2.35, 7.55], [-12.72, -3.5, 7.99], [-1.82, 0.4, 8.39], [-12.73, -3.59, 10.05], [-1.82, 0.27, 10.44], [-12.72, -0.86, 10.9], [-12.72, -2.0, 11.36], [-1.82, 1.85, 11.73], [-12.72, -2.18, 13.4], [-1.82, 1.67, 13.77], [-1.82, 0.53, 14.24], [-12.72, -0.6, 14.72], [-1.82, 3.25, 15.08], [-12.72, -0.78, 16.76], [-1.82, 3.07, 17.13], [-1.82, 1.93, 17.6], [-1.82, 0.8, 18.07], [-1.82, 4.64, 18.44], [-1.82, 0.62, 20.12], [-1.8, 4.52, 20.48], [-1.83, 3.37, 20.9], [-1.85, 2.22, 21.31], [-12.74, -3.32, 21.73], [-1.88, 2.06, 23.35], [-12.76, -3.41, 23.75], [-3.66, 0.04, 24.14], [-1.9, 3.69, 24.43], [-12.95, -1.88, 25.0], [-10.91, -0.45, 6.83], [-9.09, -1.2, 7.13], [-9.09, -2.35, 7.55], [-10.91, 1.23, 7.99], [-12.72, 0.4, 8.39], [-10.91, 1.14, 10.05], [-12.72, 0.27, 10.44], [-9.09, -0.86, 10.9], [-9.09, -2.0, 11.36], [-10.91, -2.88, 11.73], [-9.09, -2.18, 13.4], [-10.91, -3.06, 13.77], [-12.72, 0.53, 14.24], [-9.09, -0.6, 14.72], [-10.91, -1.48, 15.08], [-9.09, -0.78, 16.76], [-10.91, -1.66, 17.13], [-10.91, -2.8, 17.6], [-10.91, -3.93, 18.07], [-10.91, -0.08, 18.44], [-12.72, 0.62, 20.12], [-10.9, -0.24, 20.5], [-10.86, -1.37, 20.97], [-10.84, -2.5, 21.45], [-10.88, 1.32, 21.81], [-10.94, -2.7, 23.48], [-10.9, 1.09, 23.91], [-0.06, 0.13, 24.1], [-10.94, -1.15, 24.92], [-9.11, -2.13, 25.26], [-11.72, -4.31, 38.0], [-3.71, 3.24, 38.0], [-3.79, -0.43, 37.13], [-1.52, 3.12, 37.13], [-1.15, 0.5, 36.95], [-5.28, 1.79, 36.96], [-12.38, -2.58, 36.11], [-3.05, 1.52, 36.11], [-5.55, 3.22, 35.07], [-2.21, 3.97, 35.07], [-2.32, 0.18, 34.2], [-6.37, 1.26, 34.2], [-12.26, -3.6, 33.91], [-3.65, 2.37, 33.91], [-4.46, 0.4, 33.02], [-1.47, 2.07, 33.02], [-3.96, 3.89, 32.06], [-13.28, -0.22, 32.05], [-0.65, 0.76, 31.16], [-4.73, 1.91, 31.19], [-4.31, -0.66, 30.9], [-2.06, 2.97, 30.9], [-2.86, 1.0, 30.02], [-12.6, -2.08, 29.97], [-2.38, 4.45, 28.95], [-5.37, 2.72, 29.0], [-5.46, -0.99, 28.16], [-3.15, 2.45, 28.13], [-2.85, -0.07, 27.96], [-13.26, -1.26, 27.87], [-1.31, 1.4, 27.04], [-4.74, 1.0, 27.04], [-5.36, -1.94, 38.0], [-10.07, 0.88, 38.0], [-10.15, -2.79, 37.13], [-7.89, 0.75, 37.13], [-7.52, -1.87, 36.95], [-11.64, -0.58, 36.96], [-6.02, -0.22, 36.11], [-9.41, -0.84, 36.11], [-11.92, 0.86, 35.07], [-8.57, 1.61, 35.07], [-8.68, -2.18, 34.2], [-12.74, -1.11, 34.2], [-5.9, -1.24, 33.91], [-10.01, 0.01, 33.91], [-10.82, -1.97, 33.02], [-7.83, -0.29, 33.02], [-10.33, 1.51, 32.04], [-6.94, 2.15, 32.06], [-7.03, -1.6, 31.13], [-11.11, -0.46, 31.1], [-10.68, -3.02, 30.87], [-8.43, 0.6, 30.88], [-9.22, -1.37, 30.0], [-6.21, 0.33, 30.04], [-8.79, 2.07, 28.96], [-11.75, 0.39, 28.91], [-11.84, -3.36, 28.01], [-9.52, 0.1, 28.03], [-9.15, -2.4, 27.88], [-6.9, 1.15, 27.96], [-7.57, -0.86, 27.08], [-11.04, -1.38, 27.05]], "largest_force_eV_per_A": 0.065}, "run_times": ["structure search with the learned potential PET-MAD and D3 (184 atoms): 715 s on 16 vCPUs (AMD EPYC).", "r²SCAN+rVV10 potentials and edges of a bulk crystal in our DFT code (5 atoms): 3 s on 16 vCPUs (AMD EPYC).", "HSE06 band edges of a bulk crystal in our DFT code (5 atoms): 5 s on 16 vCPUs (AMD EPYC).", "r²SCAN+rVV10 relaxation of a slab in our DFT code, 3 runs (64 to 184 atoms): 75 to 362 s each on 16 vCPUs (AMD EPYC).", "r²SCAN+rVV10 single point of a slab in our DFT code (184 atoms): 256 s on 60 vCPUs (Intel Xeon).", "r²SCAN+rVV10 single point of a slab in our DFT code, 2 runs (64 to 120 atoms): 89 to 98 s each on 16 vCPUs (AMD EPYC)."]}